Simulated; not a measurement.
{"formula": "CuRu2O6", "space_group": "P4_2/mnm", "property": "magnetic ordering temperature, exchange couplings and magnons", "method": {"name": "r²SCAN linear response, with a classical Monte Carlo", "program": "The DFT code and UppASD 6.0.2", "known_error": "Our tests had too few crystals with such spins to give its error, but a weak ferromagnet's temperature can be over ten times too high."}, "notes": ["These values belong to the calculated collinear order, which may well not be the real one, and another order would have others.", "The spins are turned slightly, with all the electrons free to relax, and the energy is mapped on E = −Σ J e·e over pairs of unit vectors, so a positive J favours parallel spins.", "The response is on a k-mesh of 486 points, with 192 empty bands and a smearing of 0.1 eV.", "The response leaves out the U with which the crystal was relaxed.", "The Curie–Weiss temperature is much rougher than an ordering temperature, and can have the wrong sign where couplings compete.", "A coupling's neighbours are the number of such pairs that an atom of its first site has, on average.", "The remaining notes are on the crystal's structure and ground state.", "r²SCAN+U can choose the wrong magnetic order, or give one to a crystal that really has none."], "caution": "Some of these results are doubtful; see the notes after them.", "structure": {"cell": {"a": 4.506, "c": 9.156}, "sites": [["Cu", "2a", 0, 0, 0], ["Ru", "4e", 0, 0, 0.3323], ["O", "4f", 0.3067, 0.3067, 0], ["O", "8j", 0.2959, 0.2959, 0.3234]], "relaxed_in": "r²SCAN+U (U = 3 eV on Cu)", "starting_structure": "a guess, made by putting other elements into another crystal's structure, and relaxing or resizing it with learned potentials"}, "values": {"curie_temperature_K": 270, "mean_field_temperature_K": 459, "curie_weiss_temperature_K": -470, "model_keeps_the_order": true, "magnon_bandwidth_meV": null, "mean_spins_with_what_they_induce_μB": {"Cu": 0.62, "Ru": 0.82}, "chief_couplings": [{"pair": "Cu–Ru", "distance_Å": 3.04, "neighbours": 2, "spins": "parallel", "J_meV": 0.08}, {"pair": "Cu–Ru", "distance_Å": 3.54, "neighbours": 4, "spins": "opposed", "J_meV": -11.5}, {"pair": "Cu–Ru", "distance_Å": 3.54, "neighbours": 4, "spins": "opposed", "J_meV": -2.9}, {"pair": "Ru–Ru", "distance_Å": 3.07, "neighbours": 0.5, "spins": "parallel", "J_meV": -18.7}, {"pair": "Ru–Ru", "distance_Å": 3.07, "neighbours": 0.5, "spins": "parallel", "J_meV": -4.6}, {"pair": "Ru–Ru", "distance_Å": 3.53, "neighbours": 4, "spins": "opposed", "J_meV": -28.8}, {"pair": "Ru–Ru", "distance_Å": 4.51, "neighbours": 2, "spins": "parallel", "J_meV": -2.4}, {"pair": "Ru–Ru", "distance_Å": 4.51, "neighbours": 2, "spins": "parallel", "J_meV": -0.2}, {"pair": "Ru–Ru", "distance_Å": 5.45, "neighbours": 2, "spins": "parallel", "J_meV": 3.1}, {"pair": "Ru–Ru", "distance_Å": 5.45, "neighbours": 2, "spins": "parallel", "J_meV": 2.2}, {"pair": "Ru–Ru", "distance_Å": 5.58, "neighbours": 8, "spins": "opposed", "J_meV": {"from": -1.8, "to": 4.2}}, {"pair": "Cu–Cu", "distance_Å": 6.37, "neighbours": 2, "spins": "parallel", "J_meV": -12.2}, {"pair": "Cu–Cu", "distance_Å": 6.37, "neighbours": 2, "spins": "parallel", "J_meV": 3.4}]}, "ground_state": {"method": "r²SCAN+U", "program": "dft", "energy_above_hull_meV_per_atom": 1, "magnetic_order": "ferrimagnetic"}, "notes_on_the_results": {"notes": ["An oxide or a halide without a gap is often a false metal, whose couplings can be far from the real crystal's.", "In this calculation it is a metal.", "All of one atom's couplings add up to: Cu +25.7, Ru +127 meV. In such a sum each counts as positive where it favours this order. The model fades them out between 7 and 14 Å, and each sum is of the faded ones, though the chief couplings are given whole. Pairs that the crystal's symmetry relates have different couplings in this order, which no Heisenberg model on a rigid lattice would give. The couplings are therefore averaged, and then add up to: Cu +25.7, Ru +127 meV. In the model, parallel spins lie 112 meV per spin above this order, with the structure held.", "Cooled in UppASD, the model ends in a spiral or canted state, 0.12 meV per spin below this order. That gain is only 0.2% of the cooled state's energy. In that state the Cu–Ru pairs at 3.54 Å that are opposed in this order have a mean cosine of −0.88, and the Cu–Cu pairs at 6.37 Å that are parallel in this order have a mean cosine of +0.76. That is so near to this order that it counts as the same. That is for the averaged couplings. With those that were calculated, a small turn lowers this order's energy.", "Moments this small change their size as they turn, which the model leaves out, so the temperatures may be wrong by a factor of two or more. Couplings that oppose this order cancel 31% of those that favour it. The Monte Carlo's figure is sensitive to errors in that share. In a ferrimagnet the Curie–Weiss temperature describes only the susceptibility far above the transition, and says little about the transition itself.", "Since this order isn't stable in the model, it has no magnons.", "The remaining notes are on the crystal's structure and ground state.", "In its magnetic order, a distortion strains the crystal by up to 0.3% and shifts atoms by up to 0.03 Å, which is averaged out in the structure that is given.", "The crystal comes out as a metal with its U, which suits insulators: a U favours moments, and an order of charges or orbitals that would open a gap can be missed.", "The ground state leaves out spin–orbit coupling, which is strong on Ru, and can change or remove the moments, and with them the order and any gap."]}, "run_times": {"this_property": ["r²SCAN single point (18 atoms, 72 k-points, spin-polarised, light settings): 38 s on 4 vCPUs (AMD EPYC).", "r²SCAN single point with exchange couplings (18 atoms, 486 k-points, spin-polarised): 77 min on 16 vCPUs (AMD EPYC).", "UppASD, classical Heisenberg Monte Carlo temperature scan with the model's ground state (5 spins and 811 couplings per cell, supercells of some thousands of spins): 51 s on 16 vCPUs (Intel Xeon).", "Together these used 21 vCPU-hours."]}}